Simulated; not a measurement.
{"formula": "Fr3ZnF6", "space_group": "Fm-3m", "property": "Bader charges", "method": {"name": "r²SCAN, with Bader's analysis of the density", "program": "our DFT code", "known_error": "In our tests on over 100 crystals, our DFT code's and VASP's mean charges of an element differed by 0.01 e in the median, and by about 0.3 e at most, in perchlorates, where our DFT code's match a calculation with all the electrons."}, "notes": ["A Bader charge is not an oxidation state: in a salt it's usually smaller, and in an alloy it also counts how the atoms share the space.", "Our own script averages the atoms' charges, and gives any maximum of the density on a bond between two like atoms of a non-metal or metalloid to those atoms.", "Electrons between the atoms, as in an electride, count as an atom's unless the density has a maximum there.", "The values leave out spin–orbit coupling.", "The remaining notes are on the crystal's structure and ground state.", "Nearly all the compounds of Fr from which the hull is built are copies of like elements' compounds, so a missing competing phase is likelier than usual.", "Without a U, r²SCAN can turn an insulating oxide or halide with moments into a metal.", "r²SCAN can give a metal moments that are too large, or that the real one lacks, and can choose the wrong order."], "caution": "The crystal's structure or ground state is in some doubt; see the notes after the results.", "structure": {"cell": {"a": 9.532}, "sites": [["Fr", "4a", 0, 0, 0], ["Fr", "8c", 0.25, 0.25, 0.25], ["Zn", "4b", 0.5, 0.5, 0.5], ["F", "24e", 0.2952, 0, 0]], "relaxed_in": "r²SCAN", "starting_structure": "a guess, made by putting other elements into another crystal's structure, with its cell estimated from like compounds, by learned potentials and a fit to DFT's volumes"}, "values": {"mean_charges_e": {"Fr": 0.95, "Zn": 1.68, "F": -0.76}, "mean_basin_volumes_Å3": {"Fr": 38.0, "Zn": 7.5, "F": 15.8}}, "ground_state": {"method": "r²SCAN", "program": "our DFT code", "energy_above_hull_meV_per_atom": 0, "magnetic_order": "ferromagnetic", "kind_of_order_is_decided_in_this_method": false}, "notes_on_the_results": {"notes": ["The remaining notes are on the crystal's structure and ground state.", "The crystal's relaxation began in space group C2/m with 10 atoms in the primitive cell, and ended within 0.03 Å of the higher symmetry of space group Fm-3m.", "The magnetic order is undecided, since the lowest states are too close to rank with confidence."]}, "run_times": {"this_property": ["Our DFT code, r²SCAN single point with Bader charges (10 atoms, 432 k-points, spin-polarised): 73 s on 16 vCPUs (Intel Xeon)."]}}